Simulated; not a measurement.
{"material": "Fm-3m Cu(111) on Fm-3m Tl₂PtCl₆(111)", "family": "metals on semiconductors and insulators", "design": {"substrate": "Tl2PtCl6", "film": "Cu", "fit": 1}, "method": "One abrupt interface between two stoichiometric slabs in vacuum, at 0 K, with the film strained to the substrate. Indices are on the axes of each space group's standard setting. Each crystal was relaxed beforehand in r²SCAN+rVV10 in VASP. The learned potential PET-MAD ranked its faces and endings, and with D3 chose the arrangement, and but for magnetic metals and some other magnets set the film's thinning and inner displacements and each slab's far face, which DFT holds as they are. r²SCAN+rVV10 in our DFT code (PAW, 480 eV, dipole correction) relaxed up to 6 Å on each side of the interface, and the same atoms of each slab alone, for up to three pairs of endings. The values are those of the pair with the highest work of separation less the cost of its two cuts, which is the potential's less what the bare slabs gain in DFT. Band edges are those of the unstrained bulk crystals in HSE06, plus any spin–orbit shift from r²SCAN in VASP, lined up by the atoms' potentials in each slab's middle, and followed to the interface along any field there.", "check_against_measurements": {"summary": "The barriers were compared with published measurements on 249 pairs, whatever face was measured and with a pair's two barriers related by its measured gap, and were 0.45 eV off for electrons and 0.53 for holes (root mean square), with the largest misses on wide gaps. Their differences between two substrates under one metal beat predicting none, though for electrons only narrowly without the gaps of over 5 eV, but those between two metals on one substrate didn't: they were 0.44 eV off against 0.38, though 70% of those measured at 0.2 eV or more had the right sign. The works were compared with those of 62 pairs, mostly from liquid drops on ceramics or glass and then raised by 28% (the median by which the solid metals' calculated surface energies exceed their liquids' measured surface tensions), and were 0.76 J/m² too high on average, most of all on nitrides, SiC and diamond, and their differences were worse than predicting none (1.04 against 0.54 J/m²). The dipole is unchecked. Where two metals' barriers were calculated to differ by 0.65 eV or more, the measured difference was typically a third of that, so a ranking of metals is the calculation's, and may not hold in real contacts. The 25 electron barriers that were calculated at 0.6 eV or less, with 1.5 eV or more for holes, were 0.5 eV too low on average. About a fifth of the library was added after this comparison: most of its magnets, ordered alloys and semimetals, every crystal of over 24 atoms, and those with Pr, Nd or a noble gas. Eleven electron barriers with those metals, seven of them Cr's, were then 0.77 eV off, or 0.43 without Cr on BN, which was 2.2 eV too low. Three more were stopped unfinished.", "properties": {"electron barrier": {"bar": "missed, with an error in a change of substrate of 0.63 eV, against a bar of 0.40 and 1.31 for predicting no change", "least_change_taken_as_resolved": "0.65 eV"}, "hole barrier": {"bar": "missed, with an error in a change of substrate of 0.80 eV, against a bar of 0.40 and 1.71 for predicting no change", "least_change_taken_as_resolved": "0.8 eV"}}, "failed": {"a barrier's change between two metals on one substrate": "an error of 0.44 eV, against a bar of 0.40 and 0.38 for predicting no change", "work of separation": "an error in a change of 1.04 J/m², against a bar of 0.45 and 0.54 for predicting no change"}}, "warnings": ["Nothing tests how far the two crystals would react in time, or whether this interface could be grown. Other faces, endings or oxygen contents can give very different values."], "caution": "Some of these results are doubtful; see the notes after them.", "substrate": {"formula": "Tl2PtCl6", "space_group": "Fm-3m", "lattice_lengths_A": [9.698, 9.698, 9.698], "face": "(111)", "cells_in_the_ending": 1, "outer_planes_before_relaxing": "TlCl₃, Pt at 1.4 Å, TlCl₃ at 2.8 Å", "on_the_relaxed_bare_face": "each element's outermost atom lies at a depth of 0.0 Å for Cl, 0.2 Å for Tl and 1.3 Å for Pt", "hse06_gap_eV": 2.56, "r2scan_rvv10_gap_without_spin_orbit_coupling_eV": 1.67, "spin_orbit_coupling_included": true, "bare_ionisation_energy_eV": 7.46, "bare_electron_affinity_eV": 4.9}, "film": {"formula": "Cu", "space_group": "Fm-3m", "lattice_lengths_A": [3.569, 3.569, 3.569], "face": "(111)", "cells_in_the_ending": 1, "outer_planes_before_relaxing": "Cu, Cu at 2.1 Å", "note": "The lattice lengths are the unstrained crystal's, and the bare levels the strained film's.", "bare_work_function_eV": 4.78}, "fit": "7 cells of Cu(111) on 1 of Tl₂PtCl₆(111), with [12-3] along [10-1], in 40.7 Å² and 78 atoms; the film is strained by +2.7% and +2.7% in the plane and −1.8% along its normal", "values": {"electron_barrier_eV": 0.68, "hole_barrier_eV": 1.88, "work_of_separation_J_per_m2": 1.11, "shortest_distance_across_A": 2.31, "interface_dipole_eV": -0.79}, "standard_errors": {}, "definitions": {"electron_barrier_eV": "The substrate's conduction edge less the Fermi level.", "hole_barrier_eV": "The Fermi level less the substrate's valence edge.", "work_of_separation_J_per_m2": "The energy to part the interface into two relaxed slabs, with the film still strained.", "shortest_distance_across_A": "The shortest distance between an atom of the substrate and one of the film.", "interface_dipole_eV": "How far joining raises the film's levels against the substrate's, from where a common vacuum level puts them."}, "search": ["the learned potential PET-MAD, with D3's dispersion, relaxed 32 placings, and has a work of separation of 1.28 J/m² for this one", "Tl₂PtCl₆ ends, before relaxing and in one cell of its face, in TlCl₃, Pt at 1.4 Å, TlCl₃ at 2.8 Å"], "other_endings": [], "bonding": "shortest distance across 2.31 Å (Cu–Cl, the film's atom first); contacts within 1.17 times their covalent radii and 0.7 Å of both atoms' shortest: Cu–Cl 12.3 per nm² at 2.31–2.37 Å, Cu–Tl 2.5 per nm² at 3.11 Å", "structure": {"cell_A": [[6.857, 0.0, 0.0], [-3.429, 5.939, 0.0], [0.0, 0.0, 46.08]], "symbols": "Tl Cl Cl Cl Pt Cl Cl Cl Tl Tl Cl Cl Cl Pt Cl Cl Cl Tl Tl Cl Cl Cl Pt Cl Cl Cl Tl Tl Cl Cl Cl Pt Cl Cl Cl Tl Cu Cu Cu Cu Cu Cu Cu Cu Cu Cu Cu Cu Cu Cu Cu Cu Cu Cu Cu Cu Cu Cu Cu Cu Cu Cu Cu Cu Cu Cu Cu Cu Cu Cu Cu Cu Cu Cu Cu Cu Cu Cu", "substrate_atoms": 36, "positions_from_the_learned_potential_A": [[0.01, 3.96, 7.18], [5.21, 0.95, 7.08], [3.43, 4.03, 7.08], [1.66, 0.95, 7.08], [3.43, 5.94, 8.42], [-1.79, 4.99, 9.78], [-0.01, 1.9, 9.78], [1.78, 4.99, 9.78], [3.43, 1.98, 9.84], [-3.43, 5.94, 12.66], [1.78, 2.93, 12.71], [3.43, 0.08, 12.71], [5.07, 2.93, 12.71], [3.43, 1.98, 14.06], [5.07, 1.03, 15.4], [3.43, 3.88, 15.4], [1.78, 1.03, 15.4], [0.0, 3.96, 15.46], [3.43, 1.98, 18.26], [-1.65, 4.91, 18.31], [0.0, 2.06, 18.31], [1.65, 4.91, 18.31], [-0.0, 3.96, 19.66], [1.65, 3.01, 21.0], [-0.0, 5.86, 21.0], [-1.65, 3.01, 21.0], [-3.43, 5.94, 21.06], [-0.03, 3.94, 23.58], [5.13, 0.91, 24.16], [3.35, 4.02, 24.12], [1.79, 1.05, 23.98], [6.85, 0.0, 25.41], [-1.75, 4.93, 26.75], [-0.05, 1.92, 26.78], [1.62, 4.94, 27.18], [3.31, 1.97, 26.34], [1.1, 2.42, 39.0], [1.58, 1.01, 37.01], [2.57, 2.14, 35.01], [1.1, 2.42, 33.01], [1.58, 1.01, 30.98], [2.62, 2.13, 29.04], [-0.86, 4.12, 39.0], [-0.37, 2.7, 37.01], [0.61, 3.84, 35.01], [-0.87, 4.12, 33.01], [-0.36, 2.72, 31.02], [0.6, 3.84, 29.05], [5.5, 1.57, 39.0], [5.99, 0.16, 37.01], [0.12, 1.3, 35.01], [5.51, 1.58, 33.01], [6.01, 0.18, 31.01], [0.13, 1.35, 29.0], [-2.82, 5.82, 39.0], [-2.33, 4.4, 37.01], [-1.35, 5.54, 35.01], [-2.82, 5.82, 33.01], [-2.34, 4.42, 31.01], [-1.38, 5.53, 28.98], [3.54, 3.27, 39.0], [4.03, 1.86, 37.01], [5.02, 2.99, 35.01], [3.55, 3.27, 33.01], [4.05, 1.84, 31.02], [5.0, 2.99, 29.06], [3.05, 0.73, 39.0], [0.12, 5.25, 37.01], [4.53, 0.45, 35.01], [3.05, 0.73, 33.01], [0.09, 5.26, 31.01], [4.5, 0.47, 29.03], [1.59, 4.97, 39.0], [2.07, 3.55, 37.01], [3.06, 4.69, 35.01], [1.58, 4.98, 33.0], [2.08, 3.55, 31.03], [3.07, 4.67, 29.04]], "relaxed_positions_A": [[0.01, 3.96, 7.18], [5.21, 0.95, 7.08], [3.43, 4.03, 7.08], [1.66, 0.95, 7.08], [3.43, 5.94, 8.42], [-1.79, 4.99, 9.78], [-0.01, 1.9, 9.78], [1.78, 4.99, 9.78], [3.43, 1.98, 9.84], [-3.43, 5.94, 12.66], [1.78, 2.93, 12.71], [3.43, 0.08, 12.71], [5.07, 2.93, 12.71], [3.43, 1.98, 14.06], [5.07, 1.03, 15.4], [3.43, 3.88, 15.4], [1.78, 1.03, 15.4], [0.0, 3.96, 15.46], [3.43, 1.98, 18.26], [-1.65, 4.91, 18.31], [0.0, 2.06, 18.31], [1.65, 4.91, 18.31], [0.0, 3.96, 19.66], [1.65, 3.01, 21.0], [0.0, 5.86, 21.0], [-1.65, 3.01, 21.0], [-3.43, 5.94, 21.06], [0.07, 4.0, 23.64], [5.3, 0.94, 24.03], [3.52, 4.11, 23.98], [2.0, 1.16, 23.7], [6.9, -0.01, 25.38], [-1.8, 4.9, 26.77], [-0.07, 1.83, 26.8], [1.47, 4.86, 27.31], [3.26, 1.93, 26.06], [1.03, 2.4, 39.07], [1.52, 0.98, 37.08], [2.51, 2.12, 35.08], [1.04, 2.39, 33.07], [1.49, 0.97, 31.03], [2.52, 2.08, 29.08], [-0.92, 4.09, 39.07], [-0.44, 2.68, 37.08], [0.55, 3.82, 35.08], [-0.94, 4.1, 33.07], [-0.45, 2.68, 31.07], [0.48, 3.77, 29.11], [5.44, 1.55, 39.07], [5.93, 0.13, 37.08], [0.06, 1.27, 35.08], [5.44, 1.56, 33.07], [5.92, 0.14, 31.05], [0.03, 1.29, 29.04], [-2.88, 5.79, 39.07], [-2.39, 4.38, 37.08], [-1.41, 5.51, 35.08], [-2.88, 5.8, 33.08], [-2.42, 4.38, 31.05], [-1.48, 5.5, 29.02], [3.48, 3.24, 39.07], [3.97, 1.83, 37.08], [4.96, 2.97, 35.08], [3.48, 3.24, 33.07], [3.96, 1.81, 31.06], [4.91, 2.94, 29.1], [2.99, 0.7, 39.07], [0.05, 5.22, 37.08], [4.47, 0.42, 35.08], [2.98, 0.71, 33.07], [0.02, 5.23, 31.05], [4.41, 0.45, 29.06], [1.52, 4.94, 39.07], [2.01, 3.53, 37.08], [3.0, 4.66, 35.08], [1.52, 4.95, 33.07], [2.0, 3.52, 31.07], [2.99, 4.62, 29.08]], "largest_force_eV_per_A": 0.069}, "notes_on_the_results": {"known_limit": "Against measurements of liquid metals on crystals with a gap, this method's works of separation did worse than predicting no change. They are those of ideal, clean faces, and can be many times the measured ones, above all on diamond, SiC and nitrides. Our DFT code often warns that a k-mesh, which is shifted off Γ, lacks the crystal's symmetry. For 107 bulk crystals with that warning, the HSE06 gaps were within 0.1 eV of VASP's. Its effect on the slabs is untested. "}, "run_times": ["structure search with the learned potential PET-MAD and D3 (78 atoms): 158 s on 16 vCPUs (AMD EPYC).", "r²SCAN+rVV10 potentials and edges of a bulk crystal in our DFT code (9 atoms): 7 s on 16 vCPUs (AMD EPYC).", "HSE06 band edges of a bulk crystal in our DFT code (9 atoms): 12 s on 16 vCPUs (AMD EPYC).", "r²SCAN+rVV10 relaxation of a slab in our DFT code, 3 runs (36 to 78 atoms): 49 to 535 s each on 16 vCPUs (AMD EPYC).", "r²SCAN+rVV10 single point of a slab in our DFT code, 3 runs (36 to 78 atoms): 68 to 225 s each on 16 vCPUs (AMD EPYC, Intel Xeon)."]}